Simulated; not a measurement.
{"material": "I4/mmm Pt₂Si(112) on P-43m Cu₃NbSe₄(110)", "family": "metals on semiconductors and insulators", "design": {"substrate": "Cu3NbSe4", "film": "Pt2Si", "fit": 1}, "method": "One abrupt interface between two stoichiometric slabs in vacuum, at 0 K, with the film strained to the substrate. Indices are on the axes of each space group's standard setting. Each crystal was relaxed beforehand in r²SCAN+rVV10 in VASP. The learned potential PET-MAD ranked its faces and endings, and with D3 chose the arrangement, and but for magnetic metals and some other magnets set the film's thinning and inner displacements and each slab's far face, which DFT holds as they are. r²SCAN+rVV10 in our DFT code (PAW, 480 eV, dipole correction) relaxed up to 6 Å on each side of the interface, and the same atoms of each slab alone, for up to three pairs of endings. The values are those of the pair with the highest work of separation less the cost of its two cuts, which is the potential's less what the bare slabs gain in DFT. Band edges are those of the unstrained bulk crystals in HSE06, plus any spin–orbit shift from r²SCAN in VASP, lined up by the atoms' potentials in each slab's middle, and followed to the interface along any field there.", "check_against_measurements": {"summary": "The barriers were compared with published measurements on 249 pairs, whatever face was measured and with a pair's two barriers related by its measured gap, and were 0.45 eV off for electrons and 0.53 for holes (root mean square), with the largest misses on wide gaps. Their differences between two substrates under one metal beat predicting none, though for electrons only narrowly without the gaps of over 5 eV, but those between two metals on one substrate didn't: they were 0.44 eV off against 0.38, though 70% of those measured at 0.2 eV or more had the right sign. The works were compared with those of 62 pairs, mostly from liquid drops on ceramics or glass and then raised by 28% (the median by which the solid metals' calculated surface energies exceed their liquids' measured surface tensions), and were 0.76 J/m² too high on average, most of all on nitrides, SiC and diamond, and their differences were worse than predicting none (1.04 against 0.54 J/m²). The dipole is unchecked. Where two metals' barriers were calculated to differ by 0.65 eV or more, the measured difference was typically a third of that, so a ranking of metals is the calculation's, and may not hold in real contacts. The 25 electron barriers that were calculated at 0.6 eV or less, with 1.5 eV or more for holes, were 0.5 eV too low on average. About a fifth of the library was added after this comparison: most of its magnets, ordered alloys and semimetals, every crystal of over 24 atoms, and those with Pr, Nd or a noble gas. Eleven electron barriers with those metals, seven of them Cr's, were then 0.77 eV off, or 0.43 without Cr on BN, which was 2.2 eV too low. Three more were stopped unfinished.", "properties": {"electron barrier": {"bar": "missed, with an error in a change of substrate of 0.63 eV, against a bar of 0.40 and 1.31 for predicting no change", "least_change_taken_as_resolved": "0.65 eV"}, "hole barrier": {"bar": "missed, with an error in a change of substrate of 0.80 eV, against a bar of 0.40 and 1.71 for predicting no change", "least_change_taken_as_resolved": "0.8 eV"}}, "failed": {"a barrier's change between two metals on one substrate": "an error of 0.44 eV, against a bar of 0.40 and 0.38 for predicting no change", "work of separation": "an error in a change of 1.04 J/m², against a bar of 0.45 and 0.54 for predicting no change"}}, "known_limit": "Against measurements of liquid metals on crystals with a gap, this method's works of separation did worse than predicting no change. They are those of ideal, clean faces, and can be many times the measured ones, above all on diamond, SiC and nitrides.", "warnings": ["Nothing tests how far the two crystals would react in time, or whether this interface could be grown. Other faces, endings or oxygen contents can give very different values."], "caution": "Some of these results are doubtful; see the notes after them.", "substrate": {"formula": "Cu3NbSe4", "space_group": "P-43m", "lattice_lengths_A": [5.622, 5.622, 5.622], "face": "(110)", "cells_in_the_ending": 1, "outer_planes_before_relaxing": "CuSe, CuNbSe₂ at 2.0 Å (the cut goes through a plane of Cu₂Se₂, and leaves it partly filled, with CuSe)", "on_the_relaxed_bare_face": "each element's outermost atom lies at a depth of 0.0 Å for Se, 0.4 Å for Cu and 2.0 Å for Nb", "hse06_gap_eV": 2.15, "r2scan_rvv10_gap_without_spin_orbit_coupling_eV": 1.51, "spin_orbit_coupling_included": true, "bare_ionisation_energy_eV": 5.36, "bare_electron_affinity_eV": 3.22}, "film": {"formula": "Pt2Si", "space_group": "I4/mmm", "lattice_lengths_A": [3.938, 3.938, 5.954], "face": "(112)", "cells_in_the_ending": 1, "outer_planes_before_relaxing": "Pt₂Si, Pt₂Si at 2.0 Å", "on_the_relaxed_bare_face": "each element's outermost atom lies at a depth of 0.0 Å for Si and 0.1 Å for Pt", "note": "The lattice lengths are the unstrained crystal's, and the bare levels the strained film's.", "bare_work_function_eV": 5.36}, "fit": "2 cells of Pt₂Si(112) on 1 of Cu₃NbSe₄(110), with [1-10] along [001], in 44.7 Å² and 84 atoms; the film is strained by +1.0% and −2.5% in the plane and +1.0% along its normal", "values": {"electron_barrier_eV": 1.14, "hole_barrier_eV": 1.01, "work_of_separation_J_per_m2": 1.11, "shortest_distance_across_A": 2.37, "interface_dipole_eV": 1.01}, "standard_errors": {}, "definitions": {"electron_barrier_eV": "The substrate's conduction edge less the Fermi level.", "hole_barrier_eV": "The Fermi level less the substrate's valence edge.", "work_of_separation_J_per_m2": "The energy to part the interface into two relaxed slabs, with the film still strained.", "shortest_distance_across_A": "The shortest distance between an atom of the substrate and one of the film.", "interface_dipole_eV": "How far joining raises the film's levels against the substrate's, from where a common vacuum level puts them."}, "search": ["the learned potential PET-MAD, with D3's dispersion, relaxed 32 placings, and has a work of separation of 1.23 J/m² for this one", "Cu₃NbSe₄ ends, before relaxing and in one cell of its face, in CuSe, CuNbSe₂ at 2.0 Å (the cut goes through a plane of Cu₂Se₂, and leaves it partly filled, with CuSe)", "Pt₂Si ends, before relaxing and in one cell of its face, in Pt₂Si, Pt₂Si at 2.0 Å"], "other_endings": [], "bonding": "shortest distance across 2.37 Å (Si–Cu, the film's atom first); contacts within 1.17 times their covalent radii and 0.7 Å of both atoms' shortest: Si–Cu 2.2 per nm² at 2.37 Å, Pt–Se 4.5 per nm² at 2.52–2.67 Å, Pt–Cu 4.5 per nm² at 2.55–2.99 Å", "structure": {"cell_A": [[5.622, 0.0, 0.0], [0.0, 7.951, 0.0], [0.0, 0.0, 50.4]], "symbols": "Se Cu Cu Nb Se Se Se Cu Cu Se Cu Nb Se Se Se Cu Cu Se Cu Nb Se Se Se Cu Cu Se Cu Nb Se Se Se Cu Cu Se Cu Nb Se Se Se Cu Cu Se Cu Nb Se Se Cu Se Pt Pt Si Pt Pt Si Pt Pt Si Pt Pt Si Pt Pt Si Pt Pt Si Pt Pt Si Pt Pt Si Pt Pt Si Pt Pt Si Pt Pt Si Pt Pt Si", "substrate_atoms": 48, "positions_from_the_learned_potential_A": [[4.3, 0.24, 7.28], [3.05, 2.12, 7.77], [0.01, 0.03, 9.3], [2.81, 7.94, 9.25], [1.38, 2.06, 9.39], [1.4, 6.0, 9.25], [4.23, 3.98, 11.26], [2.76, 5.95, 11.25], [2.85, 1.96, 11.31], [4.21, 7.91, 11.26], [0.0, 3.98, 13.26], [2.81, 3.98, 13.26], [1.4, 5.98, 13.26], [1.4, 1.98, 13.26], [4.23, 0.0, 15.24], [2.81, 1.99, 15.25], [2.81, 5.96, 15.25], [4.23, 3.98, 15.26], [0.0, 0.0, 17.24], [2.81, 0.0, 17.24], [1.4, 2.0, 17.24], [1.4, 5.95, 17.24], [4.23, 3.98, 19.21], [2.81, 5.96, 19.22], [2.81, 1.99, 19.22], [4.23, 0.0, 19.24], [0.0, 3.98, 21.21], [2.81, 3.98, 21.21], [1.4, 5.98, 21.21], [1.4, 1.98, 21.21], [4.23, 0.0, 23.19], [2.81, 1.99, 23.2], [2.81, 5.96, 23.2], [4.23, 3.98, 23.21], [0.0, 0.0, 25.19], [2.81, 0.0, 25.19], [1.4, 2.0, 25.19], [1.4, 5.95, 25.19], [4.2, 3.92, 27.08], [2.86, 5.92, 27.12], [2.77, 1.96, 27.21], [4.23, 7.94, 27.18], [0.12, 3.95, 28.88], [2.89, 3.98, 29.17], [1.46, 5.99, 29.07], [1.5, 2.0, 29.25], [2.75, 6.1, 31.08], [4.53, 4.49, 30.92], [2.85, 1.91, 43.02], [5.61, 1.91, 43.02], [4.23, 3.9, 43.12], [0.0, 3.89, 41.02], [2.82, 3.89, 41.02], [1.41, 1.9, 41.11], [2.81, 1.88, 39.02], [0.01, 1.88, 39.02], [4.22, 3.87, 39.03], [5.62, 3.86, 37.02], [2.83, 3.85, 37.01], [1.41, 1.87, 36.99], [2.81, 1.87, 34.97], [0.02, 1.88, 34.99], [4.21, 3.84, 34.92], [0.06, 3.77, 32.99], [2.82, 3.8, 32.88], [1.43, 1.82, 32.88], [2.85, 5.89, 43.02], [5.61, 5.89, 43.02], [4.23, 7.88, 43.12], [0.0, 7.87, 41.02], [2.82, 7.86, 41.02], [1.41, 5.87, 41.11], [2.81, 5.86, 39.02], [0.01, 5.86, 39.02], [4.22, 7.84, 39.03], [5.62, 7.84, 36.99], [2.83, 7.84, 36.99], [1.41, 5.85, 37.0], [2.82, 5.82, 35.01], [0.0, 5.82, 35.01], [4.23, 7.83, 34.88], [0.02, 7.82, 32.96], [2.79, 7.83, 32.96], [1.41, 5.85, 33.0]], "relaxed_positions_A": [[4.3, 0.24, 7.28], [3.05, 2.12, 7.77], [0.01, 0.03, 9.3], [2.81, 7.94, 9.25], [1.38, 2.06, 9.39], [1.4, 6.0, 9.25], [4.23, 3.98, 11.26], [2.76, 5.95, 11.25], [2.85, 1.96, 11.31], [4.21, 7.91, 11.26], [0.0, 3.98, 13.26], [2.81, 3.98, 13.26], [1.4, 5.98, 13.26], [1.4, 1.98, 13.26], [4.23, 0.0, 15.24], [2.81, 1.99, 15.25], [2.81, 5.96, 15.25], [4.23, 3.98, 15.26], [0.0, 0.0, 17.24], [2.81, 0.0, 17.24], [1.4, 2.0, 17.24], [1.4, 5.95, 17.24], [4.23, 3.98, 19.21], [2.81, 5.96, 19.22], [2.81, 1.99, 19.22], [4.23, 0.0, 19.24], [0.0, 3.98, 21.21], [2.81, 3.98, 21.21], [1.4, 5.98, 21.21], [1.4, 1.98, 21.21], [4.23, 0.0, 23.19], [2.81, 1.99, 23.2], [2.81, 5.96, 23.2], [4.23, 3.98, 23.21], [0.0, 0.0, 25.19], [2.81, 0.0, 25.19], [1.4, 2.0, 25.19], [1.4, 5.95, 25.19], [4.2, 3.95, 27.08], [2.86, 5.94, 27.13], [2.78, 1.98, 27.19], [4.23, 7.95, 27.18], [0.11, 3.99, 28.89], [2.87, 4.01, 29.17], [1.43, 6.02, 29.06], [1.47, 2.03, 29.21], [2.74, 6.14, 31.06], [4.49, 4.5, 30.94], [2.86, 1.87, 43.04], [5.61, 1.87, 43.04], [4.23, 3.86, 43.15], [0.01, 3.85, 41.05], [2.82, 3.85, 41.05], [1.42, 1.86, 41.14], [2.81, 1.84, 39.04], [0.02, 1.84, 39.04], [4.23, 3.83, 39.05], [5.62, 3.82, 37.02], [2.83, 3.82, 37.02], [1.42, 1.84, 37.01], [2.82, 1.84, 34.99], [0.02, 1.84, 35.02], [4.22, 3.82, 34.95], [0.08, 3.77, 33.02], [2.82, 3.8, 32.91], [1.44, 1.8, 32.91], [2.86, 5.85, 43.04], [5.61, 5.85, 43.04], [4.23, 7.84, 43.15], [0.01, 7.83, 41.05], [2.82, 7.83, 41.05], [1.42, 5.84, 41.14], [2.81, 5.82, 39.04], [0.02, 5.82, 39.04], [4.23, 7.8, 39.05], [5.62, 7.81, 37.02], [2.83, 7.81, 37.02], [1.42, 5.82, 37.02], [2.84, 5.8, 35.03], [0.01, 5.8, 35.02], [4.24, 7.8, 34.94], [0.05, 7.8, 33.02], [2.8, 7.81, 33.0], [1.43, 5.82, 33.02]], "largest_force_eV_per_A": 0.02}, "notes_on_the_results": {"warnings": ["Cu₃NbSe₄'s bare levels, and so the dipole, are those of its partly filled plane, and may be far from a real surface's. So may the line-up, where the crystals hardly bond."]}, "run_times": ["structure search with the learned potential PET-MAD and D3 (84 atoms): 193 s on 16 vCPUs (AMD EPYC).", "r²SCAN+rVV10 potentials and edges of a bulk crystal in our DFT code (8 atoms): 6 s on 16 vCPUs (AMD EPYC).", "HSE06 band edges of a bulk crystal in our DFT code (8 atoms): 23 s on 16 vCPUs (AMD EPYC).", "r²SCAN+rVV10 relaxation of a slab in our DFT code, 3 runs (36 to 84 atoms): 65 to 423 s each on 16 vCPUs (Intel Xeon).", "r²SCAN+rVV10 single point of a slab in our DFT code, 3 runs (36 to 84 atoms): 41 to 300 s each on 16 vCPUs (Intel Xeon)."]}